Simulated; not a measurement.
{"series": "Adsorption of the hydrides of Ge, As, Se and Br on bare C54-TiSi₂(001)", "what_changes": "the element", "about": "These values are gathered from the members' own records, and the series may have further members that aren't given here. A pair of members is compared in the methods that have both. The methods disagree on it if two put it in opposite orders, each by more than any stated margin, and it's otherwise too close to tell if one is within that margin. Signs are counted likewise. A percentage is null where the mean size is within the margin. Agreement between methods doesn't show that they're right.", "quantities": [{"quantity": "adsorption energy, in eV", "methods_and_checks": ["Plane-wave PAW DFT, with one adsorbate in a periodic slab's cell. A learned potential proposed the poses, r²SCAN+rVV10 relaxed the best, and the other functionals took its lowest structure, which they relaxed again on metals and left as it was elsewhere, so another form may be lower in them. Each value is for the lowest structure found in which the adsorbate stays whole, counted from the clean slab and the free adsorbate, and is negative for binding. A member that reacted in every start, or in effect in its lowest structure, is missing. Reactions weren't searched for and no barrier was calculated, so a member with no remark on a lower product may be only metastable too. Members can also differ in their cell, as each one's coverage shows, and unlike surfaces in their slab's thickness and in how fully they're ended."], "members": [{"member": "GeH4", "note": "0.6 per nm²; H bonded to the surface's Ti at 1.88 Å, with 2 Ge–H bonds much stretched; counted from a metastable form of the clean slab; the search also met a lower product of a reaction, at -1.32 eV in r²SCAN+rVV10; its class is unchecked against measurements; its own record has a doubt", "r²SCAN+rVV10": -0.58, "rev-vdW-DF2": -0.52, "RPBE": 0.11}, {"member": "AsH3", "note": "0.6 per nm²; As bonded to the surface's Ti at 2.68 Å; counted from a metastable form of the clean slab; the search also met a lower product of a reaction, at -1.38 eV in r²SCAN+rVV10; its class is unchecked against measurements", "r²SCAN+rVV10": -0.96, "rev-vdW-DF2": -0.91, "optB88-vdW": -0.93, "RPBE": -0.44}, {"member": "H2Se", "note": "0.6 per nm²; Se bonded to the surface's Ti at 2.72 Å; counted from a metastable form of the clean slab; the search also met a lower product of a reaction, at -1.98 eV in r²SCAN+rVV10; its class is unchecked against measurements", "r²SCAN+rVV10": -0.93, "rev-vdW-DF2": -0.91, "optB88-vdW": -0.95, "RPBE": -0.44}, {"member": "HBr", "note": "0.6 per nm²; Br bonded to the surface's Ti at 2.76 Å; counted from a metastable form of the clean slab; the search also met a lower product of a reaction, at -2.46 eV in r²SCAN+rVV10; its class is unchecked against measurements", "r²SCAN+rVV10": -0.59, "rev-vdW-DF2": -0.57, "optB88-vdW": -0.6, "RPBE": -0.15}], "agreement": {"margin": 0.05, "all methods": {"on_each_member's_sign": {"agree": 3, "disagree": 1}, "on_each_pair's_order": {"agree": 4, "disagree": 0, "too_close_to_tell": 2}}, "rev-vdW-DF2 against r²SCAN+rVV10": {"on_each_member's_sign": {"agree": 4, "disagree": 0}, "on_each_pair's_order": {"agree": 4, "disagree": 0, "too_close_to_tell": 2}, "mean_difference": 0.0375, "mean_absolute_difference_as_percent_of_the_mean_size": 4.9, "mean_absolute_difference_in_changes_between_members_as_percent_of_their_mean_size": 10.1}, "RPBE against r²SCAN+rVV10": {"on_each_member's_sign": {"agree": 3, "disagree": 1}, "on_each_pair's_order": {"agree": 4, "disagree": 0, "too_close_to_tell": 2}, "mean_difference": 0.535, "mean_absolute_difference_as_percent_of_the_mean_size": 69.9, "mean_absolute_difference_in_changes_between_members_as_percent_of_their_mean_size": 52.7}, "optB88-vdW against r²SCAN+rVV10": {"on_each_member's_sign": {"agree": 3, "disagree": 0}, "on_each_pair's_order": {"agree": 2, "disagree": 0, "too_close_to_tell": 1}, "mean_difference": 0.0, "mean_absolute_difference_as_percent_of_the_mean_size": 2.4, "mean_absolute_difference_in_changes_between_members_as_percent_of_their_mean_size": 13.5}}}]}